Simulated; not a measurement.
{"reaction": "Ru(dmpd)2 + H → Ru(CH3C(CH2)CHC(CH2)CH2)(dmpd) + H2", "what": "Abstraction in the gas: H takes H from C.", "abbreviations": {"dmpd": "2,4-dimethylpentadienyl, C7H11"}, "about": "One reaction of two uncharged molecules in the gas. The first is a precursor for atomic layer or chemical vapour deposition, a fragment of one or the product of its earlier exchanges, and the other a co-reactant, etchant, by-product or radical that it may meet. Such reactions run where doses overlap, and are only analogues of those on a surface. The reaction was listed by rule, so the same pair may react faster in another way, and its molecules may never have been made. Each is taken as a monomer, though some, such as BH3 and many of Al's, dimerise. Formulas show which atoms are joined, and no multiple bonds.", "method": {"program": "PySCF 2.15.1, in Gaussian basis sets with density fitting. Elements beyond Kr have scalar-relativistic core potentials, and lighter ones no relativity.", "search": "The learned potential OrbMol-v2 searched each molecule's shapes, conformers and spins. It sought the path from random guesses with the bonds half made, and by drawing the free molecules together, and followed each saddle down on both sides. Isomers of one complex are taken to interconvert freely.", "structures": "The lowest few forms of each molecule and the lowest path's saddles were relaxed in ωB97X-D3(BJ), in def2-TZVP with def2-SVP on C and H. So were that path's intermediates, and the reactants' complex and the deepest one where the potential binds them by over 34 kJ/mol, in one whole spin. That functional also gave the harmonic vibrations (by finite differences), the dipoles, the Mayer bond orders and the Hirshfeld charges, whose free atoms are spherical, spin-restricted Hartree–Fock ones.", "energies": "Single points on those structures in def2-TZVPD, with no counterpoise correction. ωB97M-V is the main method, and each molecule has the spin that is lowest in it. Open shells are unrestricted, and so is a singlet saddle, pair's complex or molecule with a partly filled d shell, where ωB97X-D3(BJ) finds that lower. Those states were tested for stability only in that functional, from which the others start. The d⁰ molecules of Cr, Ru and Os were tested too, unless a doubt says otherwise, but are taken as open shells only where all four functionals prefer that by 8 kJ/mol or more, since exact exchange favours it. Other singlet molecules are restricted and untested. r²SCAN has no exact exchange, and usually puts barriers too low. Spin–orbit coupling is left out, but for the levels of free O, OH and halogen atoms, which are from separate first-order PBE0 runs in our DFT code.", "thermal_terms": "Ideal gases at 1 bar, of rigid rotors with unscaled harmonic vibrations, each in one conformer. The entropy of modes under about 100 cm⁻¹ is damped by Grimme's formula. All the methods share these terms.", "rates": "Transition-state theory from the free reactants over each saddle, with Eckart's tunnelling. That is in series with their meeting, as hard spheres 5 Å across, and with the products' parting, by detailed balance with such a meeting (or for a single product, with its falling apart at kT/h). They're forward rates, in the limit of high pressure, with any complex in a steady state. An error of 10 kJ/mol changes one eightfold at 300 °C. The shared entropies' error can be tenfold too, and isn't in the spread."}, "known_errors": ["Against measurements on small molecules, ωB97M-V missed three of our five marks. Its reaction enthalpies are off by 7 kJ/mol on average (8%) in 27 cases with no transition metal, which passed, and by 20 (24%) in 14 with one, which missed. Its 16 rates of abstraction are off threefold on average, which passed. Its 12 other rates are off twentyfold, and their changes between like cases by 106%, which missed. The worst are its only two of transition metals: Ti(NMe2)4 with NH3 is ten million times too slow, for no known reason, and Fe(CO)4 with H2, which changes spin, 20,000 times too fast. Its 20 activation energies are off by 7 kJ/mol (42%), which missed. In that order CCSD(T), which lacks that Ti case, is off by 6%, 16%, elevenfold, eightfold and 21%. Four more cases have no calculated rate. Nearly all the rates are of silanes and germanes, and none is of Mo, W, Ru, Rh or Ir, nor of an exchange between centres, a silylation, an addition to an oxo or a transfer of O.", "In 47 random cases with a rate, most of them small, a separate search from other random starts gave one over ten times higher in 1 (2%), by 300,000 times, and over ten times lower in 2.", "DFT refines only the potential's lowest saddle for a stage, unless that fails. "], "molecules": {"Ru(dmpd)2": {"spin": "singlet", "reacting_bonds": ["C–H 1.10 Å, order 0.95"], "charges_e": ["Ru +0.38", "C -0.11"], "dipole_D": 2.13, "symmetry_number": 2}, "H": {"spin": "doublet", "dipole_D": 0.0, "symmetry_number": 1}, "Ru(CH3C(CH2)CHC(CH2)CH2)(dmpd)": {"search": "This form is from a further search, which started from a like molecule's form. It's 11 kJ/mol under the first search's in ωB97M-V, from which the path was sought.", "spin": "doublet", "charges_e": ["Ru +0.38"], "dipole_D": 1.87, "symmetry_number": 1}, "H2": {"spin": "singlet", "reacting_bonds": ["H–H 0.76 Å, order 1.00"], "dipole_D": 0.0, "symmetry_number": 2}}, "reaction_enthalpy_at_298_K_kJ_mol": {"ωB97M-V": -39.5, "PW6B95-D3(BJ)": -47.9, "PBE0-D3(BJ)": -39.9, "r²SCAN-D4": -62.6, "range": "23.1 kJ/mol, 49% of their mean size", "signs": "agree"}, "of_which_zero_point_kJ_mol": -10.0, "reaction_entropy_at_298_K_J_mol_K": 24.3, "ωB97M-V_reaction_free_energy_at_1_bar_kJ_mol": {"100 °C": -48.6, "200 °C": -51.3, "300 °C": -54.1, "400 °C": -57.0}, "paths": [{"whole_spin": "doublet", "tries": 224, "path": "The lowest found. A lower one may exist.", "stages": [{"saddle_between": "the reactants' complex and the products' complex, by descents on the potential, whose saddle is like this one", "imaginary_mode_cm-1": "1395i", "enthalpy_over_the_free_reactants_at_298_K_kJ_mol": {"ωB97M-V": 33.9, "PW6B95-D3(BJ)": 23.0, "PBE0-D3(BJ)": 18.4, "r²SCAN-D4": 0.7, "range": "33.2 kJ/mol, 175% of their mean size", "signs": "too near zero to tell"}, "of_which_zero_point_kJ_mol": -6.4, "entropy_at_298_K_J_mol_K": -91.5, "parting": ["C–H 1.34 Å, order 0.49"], "forming": ["H–H 0.95 Å, order 0.49"], "charge_on_the_first_reactants_atoms_e": 0.02, "spin_on_them": 0.61, "structure_Å": "Ru 0.00 0.00 0.00; C 1.54 -1.13 1.03; H 2.47 -1.37 0.51; H 1.11 -1.97 1.57; C 1.48 0.19 1.57; C 2.69 1.11 1.53; H 3.28 0.98 2.45; H 2.40 2.16 1.45; H 3.34 0.85 0.68; C 0.25 0.71 2.08; H 0.26 1.75 2.42; C -1.04 0.12 1.91; C -1.22 -1.18 1.32; H -2.25 -1.40 1.03; H -0.69 -2.05 1.69; C -2.24 0.99 2.21; H -2.52 0.86 3.27; H -2.04 2.05 2.03; H -3.11 0.68 1.61; C 0.08 -1.17 -1.80; H -0.86 -1.13 -2.35; H 0.51 -2.18 -1.77; C 1.05 -0.12 -1.91; C 2.51 -0.46 -2.11; H 3.18 0.26 -1.62; H 2.73 -1.47 -1.74; H 2.73 -0.45 -3.19; C 0.73 1.25 -1.67; H 1.57 1.96 -1.66; C -0.53 1.74 -1.18; C -1.66 0.86 -1.08; H -2.51 1.27 -0.53; H -1.96 0.25 -1.93; C -0.61 3.16 -0.72; H -1.58 3.43 -0.28; H 0.24 3.41 0.28; H -0.28 3.90 -1.46; H 0.82 3.67 0.98"}], "lowest_complexes_found": [{"what": "the reactants' complex", "enthalpy_over_the_free_reactants_at_298_K_kJ_mol": {"ωB97M-V": -68.9, "PW6B95-D3(BJ)": -57.5, "PBE0-D3(BJ)": -65.3, "r²SCAN-D4": -81.9, "range": "24.4 kJ/mol, 36% of their mean size", "signs": "agree"}, "entropy_at_298_K_J_mol_K": -77.7, "parting": ["C–H 1.10 Å, order 0.96"], "forming": ["H–H 2.44 Å, order 0.00"], "other_bonds_between_the_two": ["Ru–H 1.57 Å, order 0.82"], "charge_on_the_first_reactants_atoms_e": 0.05, "spin_on_them": 0.99}]}], "rates": {"°C": [100, 200, 300, 400], "log10_rate_constant_cm3_per_molecule_and_s": {"ωB97M-V": [-15.4, -14.4, -13.8, -13.3], "PW6B95-D3(BJ)": [-13.9, -13.3, -12.8, -12.4], "PBE0-D3(BJ)": [-13.2, -12.7, -12.4, -12.1], "r²SCAN-D4": [-11.1, -11.0, -10.9, -10.8], "range": [4.3, 3.4, 2.9, 2.5]}, "ωB97M-V_log10_chance_per_collision": [-6.7, -5.8, -5.2, -4.7], "ωB97M-V_limited_at_300_°C_by": "a saddle", "ωB97M-V_tunnelling_factor_at_the_highest_saddle": [4.0, 2.3, 1.7, 1.5]}, "run_times": ["search over shapes, conformers and spins, with the learned potential OrbMol-v2, 2 runs (36 to 37 atoms): 268 to 286 s each on 16 vCPUs (AMD EPYC).", "ωB97X-D3(BJ) relaxations and vibrations, and single points in four functionals, in PySCF, 3 runs (36 to 37 atoms): 5,352 to 10,936 s each on 16 vCPUs (AMD EPYC, Intel Xeon).", "ωB97X-D3(BJ) relaxations and vibrations, and single points in four functionals, in PySCF, 2 runs (1 to 2 atoms): 3 to 8 s each on 4 vCPUs (AMD EPYC).", "search over shapes, conformers and spins, with the learned potential OrbMol-v2 (2 atoms): 12 s on 4 vCPUs (Intel Xeon).", "search for a reaction's path, with the learned potential OrbMol-v2, 2 runs (38 atoms): 1,806 to 2,515 s each on 16 vCPUs (AMD EPYC).", "ωB97X-D3(BJ) saddle search and vibrations, and single points in four functionals, in PySCF (38 atoms): 9,742 s on 16 vCPUs (AMD EPYC).", "ωB97X-D3(BJ) relaxation of a complex, its vibrations, and single points in four functionals, in PySCF (38 atoms): 9,703 s on 16 vCPUs (AMD EPYC)."]}